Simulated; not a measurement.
{"formula": "Sb2P4O13", "space_group": "C2/c", "property": "phonon spectrum", "method": {"name": "harmonic phonons by finite displacements in r²SCAN+rVV10", "program": "Our DFT code for the forces and phonopy 4.13 for the interpolation, with our own scripts for the force constants and sums", "known_error": "In our tests of r²SCAN, 11 of 136 crystals with a measured structure had an imaginary mode, and in 7 crystals whose lowest mode was at 20i to 73i cm⁻¹, VASP's lay within 9 cm⁻¹ of it."}, "notes": ["The force constants are from frozen waves at 6 distinct wavevectors, on a superlattice that is at least 13 Å across.", "The LO–TO splitting is from Born charges and ε∞ found by perturbation theory in our DFT code with r²SCAN.", "The optical frequencies at Γ are without the shift of the longitudinal modes.", "The zone's boundary is listed only where a wave doubles the cell.", "The dispersion's lines are in the reciprocal axes of the conventional cell, and run from Γ up to the wave that doubles the primitive cell. A point with * is interpolated, which is least sure for the lowest branches, and can make a real mode imaginary. At ζ = 0 the longitudinal modes have their shift for that direction. Only the lowest and the highest modes are listed, and … stands for the rest.", "A negative frequency is an imaginary one.", "Wavevectors q are in the reciprocal axes of the conventional cell.", "The values leave out spin–orbit coupling.", "The remaining notes are on the crystal's structure and ground state.", "The gap in r²SCAN+rVV10 is typically 20 to 30% too narrow, by our tests."], "caution": "Some of these results are doubtful; see the notes after them.", "values": {"has_imaginary_modes": true, "most_imaginary_frequency_cm-1": -39, "most_imaginary_at": "q = (1, 0, 0)", "highest_frequency_cm-1": 1302, "optical_frequencies_at_gamma_cm-1": [-36, -32, 56, 57, 67, 71, 74, 85, 96, 97, 99, 106, 109, 114, 130, 132, 139, 142, 148, 148, 152, 157, 159, 170, 178, 178, 179, 206, 213, 224, 224, 225, 228, 242, 248, 249, 252, 263, 276, 279, 283, 285, 297, 307, 309, 318, 318, 332, 332, 370, 374, 382, 384, 420, 430, 432, 434, 439, 439, 447, 449, 465, 473, 487, 489, 500, 503, 506, 512, 525, 527, 560, 564, 566, 566, 587, 589, 591, 593, 678, 679, 742, 742, 789, 792, 932, 933, 965, 968, 1000, 1010, 1046, 1050, 1050, 1056, 1064, 1071, 1073, 1080, 1091, 1097, 1100, 1103, 1117, 1119, 1130, 1209, 1238, 1244, 1255, 1258], "highest_longitudinal_frequency_at_gamma_cm-1": 1298, "frequencies_at_zone_boundary_cm-1": {"q = (1, 0, 0)": [-39, -29, 36, 54, 68, 71, 74, 78, 79, 109, 112, 112, 118, 121, 122, 125, 128, 131, 144, 145, 147, 152, 152, 157, 163, 170, 171, 174, 181, 182, 186, 188, 191, 197, 216, 231, 241, 249, 252, 254, 261, 263, 263, 290, 297, 297, 298, 302, 303, 312, 325, 337, 357, 361, 397, 401, 418, 420, 427, 431, 445, 451, 453, 461, 473, 476, 499, 511, 513, 517, 524, 534, 538, 542, 544, 561, 567, 573, 583, 584, 585, 588, 692, 695, 729, 730, 780, 787, 943, 943, 970, 971, 1016, 1035, 1056, 1058, 1058, 1063, 1066, 1083, 1084, 1084, 1090, 1090, 1109, 1112, 1112, 1116, 1130, 1176, 1248, 1265, 1267, 1275], "q = (1, 0, 1/2)": [-35, -35, 48, 48, 65, 65, 76, 76, 94, 94, 115, 115, 119, 119, 122, 122, 129, 129, 147, 147, 151, 151, 156, 156, 165, 165, 170, 170, 181, 181, 186, 186, 193, 193, 226, 226, 248, 248, 255, 255, 258, 258, 279, 279, 297, 297, 298, 298, 309, 309, 331, 331, 359, 359, 399, 399, 419, 419, 429, 429, 448, 448, 457, 457, 474, 474, 506, 506, 514, 514, 528, 528, 541, 541, 553, 553, 571, 571, 581, 581, 588, 588, 693, 693, 730, 730, 784, 784, 943, 943, 971, 971, 1027, 1027, 1054, 1054, 1061, 1061, 1067, 1067, 1083, 1083, 1090, 1090, 1110, 1110, 1118, 1118, 1158, 1158, 1255, 1255, 1273, 1273], "q = (0, 0, 1/2)": [-35, -35, 31, 31, 37, 37, 50, 50, 78, 78, 88, 88, 99, 99, 110, 110, 117, 117, 140, 140, 145, 145, 152, 152, 162, 162, 167, 167, 179, 179, 216, 216, 218, 218, 232, 232, 245, 245, 256, 256, 278, 278, 281, 281, 301, 301, 308, 308, 318, 318, 332, 332, 372, 372, 383, 383, 430, 430, 432, 432, 442, 442, 448, 448, 473, 473, 487, 487, 503, 503, 512, 512, 526, 526, 560, 560, 570, 570, 587, 587, 593, 593, 678, 678, 742, 742, 791, 791, 933, 933, 966, 966, 1010, 1010, 1050, 1050, 1052, 1052, 1071, 1071, 1079, 1079, 1095, 1095, 1102, 1102, 1118, 1118, 1212, 1212, 1249, 1249, 1263, 1263], "q = (1/2, 1/2, 0)": [52, 62, 63, 76, 78, 81, 86, 87, 96, 102, 107, 111, 118, 121, 124, 133, 134, 138, 142, 144, 145, 150, 153, 154, 159, 161, 175, 178, 186, 187, 198, 201, 209, 212, 233, 236, 238, 242, 266, 270, 285, 286, 289, 293, 299, 300, 307, 308, 315, 319, 330, 336, 369, 372, 392, 392, 418, 421, 428, 432, 439, 451, 455, 458, 470, 476, 491, 492, 501, 507, 520, 525, 530, 532, 551, 560, 568, 570, 582, 583, 593, 594, 683, 684, 735, 736, 790, 794, 933, 935, 963, 968, 1006, 1007, 1051, 1053, 1056, 1058, 1065, 1069, 1077, 1080, 1086, 1088, 1104, 1110, 1156, 1159, 1172, 1183, 1239, 1248, 1256, 1302], "q = (1/2, 1/2, 1/2)": [54, 57, 64, 78, 80, 81, 83, 83, 99, 102, 108, 116, 116, 122, 127, 132, 132, 137, 139, 140, 148, 149, 151, 156, 158, 164, 178, 179, 183, 186, 195, 196, 209, 211, 237, 237, 240, 241, 270, 271, 284, 289, 289, 289, 298, 300, 308, 309, 314, 318, 331, 335, 368, 373, 391, 393, 419, 420, 429, 431, 441, 448, 456, 458, 470, 476, 490, 493, 502, 508, 520, 525, 528, 532, 554, 557, 564, 569, 581, 586, 591, 596, 683, 683, 735, 736, 791, 793, 934, 934, 965, 967, 1003, 1008, 1052, 1054, 1058, 1062, 1063, 1067, 1078, 1079, 1086, 1087, 1105, 1109, 1155, 1161, 1170, 1182, 1243, 1244, 1257, 1302]}, "dispersion_cm-1": {"(ζ, 0, 0)": {"ζ = 0": [-35, -32, 0, 0, 0, 56, 57, 67, 71, 74, 85, 97, 97, 99, 106, 109, 114, "…", 1209, 1244, 1255, 1256, 1258], "ζ = 1/2*": [-39, -33, 34, 35, 59, 64, 65, 78, 84, 89, 89, 100, 110, 110, 115, "…", 1195, 1244, 1245, 1267, 1276], "ζ = 3/4*": [-39, -30, 37, 49, 67, 68, 69, 79, 86, 102, 104, 108, 114, 114, 125, "…", 1182, 1247, 1255, 1272, 1274], "ζ = 1": [-39, -29, 36, 54, 68, 71, 74, 78, 79, 109, 112, 112, 118, 121, 122, "…", 1176, 1248, 1265, 1267, 1275]}, "(0, ζ, 0)": {"ζ = 0": [-36, -32, 0, 0, 0, 56, 57, 67, 71, 74, 85, 96, 97, 106, 109, 109, 114, "…", 1209, 1238, 1244, 1258, 1298], "ζ = 1/2*": [53, 66, 67, 77, 84, 84, 86, 96, 96, 101, 105, 110, 119, 120, 128, "…", 1174, 1236, 1250, 1273, 1290], "ζ = 1": [-39, -29, 36, 54, 68, 71, 74, 78, 79, 109, 112, 112, 118, 121, 122, "…", 1176, 1248, 1265, 1267, 1275]}, "(0, 0, ζ)": {"ζ = 0": [-36, -32, 0, 0, 0, 56, 57, 67, 71, 74, 85, 96, 97, 99, 106, 109, 114, "…", 1216, 1244, 1255, 1258, 1265], "ζ = 1/4*": [-36, -33, 17, 18, 27, 49, 49, 66, 72, 79, 84, 94, 98, 99, 109, "…", 1215, 1245, 1253, 1260, 1264], "ζ = 1/2": [-35, -35, 31, 31, 37, 37, 50, 50, 78, 78, 88, 88, 99, 99, 110, 110, 117, 117, 140, 140, 145, 145, 152, 152, 162, 162, 167, 167, 179, 179, "…", 1102, 1102, 1118, 1118, 1212, 1212, 1249, 1249, 1263, 1263]}}, "density_of_states": {"bin_width_cm-1": 100, "percent_of_modes": [9, 18, 13, 9, 10, 13, 2, 4, 0, 4, 11, 5, 4, 0], "percent_imaginary": 0.4}, "mean_frequency_cm-1": null, "zero_point_energy_meV_per_atom": null, "vibrational_entropy_J_per_K_mol_atoms": null, "isochoric_heat_capacity_J_per_K_mol_atoms": null}, "structure": {"cell": {"a": 11.96, "b": 6.713, "c": 13.45, "beta": 107.49}, "sites": [["Sb", "8f", 0.2016, 0.0108, 0.0728], ["P", "8f", 0.0136, 0.3759, 0.3621], ["P", "8f", 0.2266, 0.4905, 0.6612], ["O", "4e", 0, 0.2812, 0.25], ["O", "8f", 0.0042, 0.2162, 0.4343], ["O", "8f", 0.0929, 0.4712, 0.6601], ["O", "8f", 0.118, 0.484, 0.8893], ["O", "8f", 0.2009, -0.0037, 0.7241], ["O", "8f", 0.2442, 0.3245, 0.1034], ["O", "8f", 0.2513, 0.3088, 0.6053]], "relaxed_in": "r²SCAN+rVV10", "starting_structure": "a guess, made by putting other elements into another crystal's structure, and relaxing or resizing it with learned potentials"}, "ground_state": {"method": "r²SCAN+rVV10", "program": "our DFT code", "energy_above_hull_meV_per_atom": 0, "magnetic_order": "none"}, "notes_on_the_results": {"notes": ["There are imaginary modes at 4 of the 6 wavevectors that were calculated. The lowest calculated mode is 39i cm⁻¹ at the zone-boundary point q = (1, 0, 0). It has 96% of its kinetic energy on O. O moves furthest. So the crystal would distort at 0 K, unless zero-point motion prevents it. Heat can make such a structure stable, which harmonic phonons can't show.", "The sums over the modes don't count as values, since they need every mode to be real. With every imaginary mode, which is 0.4% of all, taken as a real one of the same size, the sums over the zone give a mean frequency of 500 cm⁻¹, a zero-point energy of 92.9 meV per atom, and at 298 K an entropy of 17.6 and a heat capacity of 16.1 J/(K·mol of atoms). The lowest gap in the spectrum runs from 338 to 357 cm⁻¹."]}, "run_times": {"this_property": ["Our DFT code, r²SCAN+rVV10 single point, 262 runs: from 11 s (38 atoms, 24 k-points) to 76 s (76 atoms, 12 k-points) on 16 vCPUs, summing to 2.5 h.", "Our DFT code, r²SCAN DFPT permittivity and Born charges with their ground state (38 atoms, 24 k-points, further k-points of its own for the field's response): 46 s on 16 vCPUs (Intel Xeon).", "phonopy, phonon spectrum and thermal properties from given force constants (38 atoms): 21 s on 4 vCPUs (AMD EPYC).", "phonopy, phonon density of states from given force constants (38 atoms): 8 s on 4 vCPUs (AMD EPYC).", "phonopy, phonon dispersion from given force constants (38 atoms): 2 s on 4 vCPUs (AMD EPYC).", "Together these used 41 vCPU-hours."]}}